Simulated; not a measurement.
{"series": "The size of Ir on a site of Al in crystals with a gap, at the charge +2", "what_changes": "the host", "about": "These values are gathered from the members' own records, and the series may have further members that aren't given here. A pair of members is compared in the methods that have both. The methods disagree on it if two put it in opposite orders, each by more than any stated margin, and it's otherwise too close to tell if one is within that margin. Signs are counted likewise. A percentage is null where the mean size is within the margin. Agreement between methods doesn't show that they're right.", "quantities": [{"quantity": "the relaxation volume with the Fermi level tied to the conduction band's edge, in Å³", "methods_and_checks": ["Plane-wave PAW DFT, from supercells' stresses, with each method on its own lattice. Against measurements, and as a share of their mean size, HSE06 missed the volumes of 12 dopants in Si, Ge, GaAs and diamond by 20% on average, the pressure shifts of 16 levels in Si, Ge, GaAs and InP by 19%, and the traceless dipoles of 6 defects in Si and diamond by 26%, with every clear sign right. Most of those levels' shifts are largely the band's own. No other host was checked, and so no oxide or nitride."], "members": [{"member": "wurtzite AlN", "HSE06": 18.3, "DD-r²SCAN": 18.4, "r²SCAN": 18.5}, {"member": "α-Al2O3", "HSE06": 24.4, "DD-r²SCAN": 23.9, "r²SCAN": 24.3}], "agreement": {"margin": 0.7, "all methods": {"on_each_member's_sign": {"agree": 2, "disagree": 0}, "on_each_pair's_order": {"agree": 1, "disagree": 0}}, "DD-r²SCAN against HSE06": {"on_each_member's_sign": {"agree": 2, "disagree": 0}, "on_each_pair's_order": {"agree": 1, "disagree": 0}, "mean_difference": -0.2, "mean_absolute_difference_as_percent_of_the_mean_size": 1.4, "mean_absolute_difference_in_changes_between_members_as_percent_of_their_mean_size": 9.8}, "r²SCAN against HSE06": {"on_each_member's_sign": {"agree": 2, "disagree": 0}, "on_each_pair's_order": {"agree": 1, "disagree": 0}, "mean_difference": 0.05, "mean_absolute_difference_as_percent_of_the_mean_size": 0.7, "mean_absolute_difference_in_changes_between_members_as_percent_of_their_mean_size": 4.9}}}]}